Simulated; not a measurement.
{"material": "P4₁2₁2 TeO₂(101) on P-3m1 GeSb₄Te₇(0001)", "family": "junctions of semiconductors and insulators", "design": {"substrate": "GeSb4Te7", "film": "TeO2", "fit": 1}, "method": "Our DFT code. r²SCAN+rVV10 with PAW at 480 eV and a dipole correction, on two stoichiometric slabs that meet at one interface, in vacuum. A metal's slab is about 12 Å thick, and another's about 18 to 22 Å, or less in the densest crystals. The learned potential PET-MAD, with D3, thins the strained film, relaxes each slab's far face, and searches the placings of a few stored endings. It moves a magnetic metal, and some other magnets, only as a whole, and those thin as a usual metal does. For up to three pairs of endings, DFT then relaxes up to 6 Å on each side of the interface, with the rest of the film rigid, and the same atoms of each slab alone. The values are those of the pair with the highest work of separation less the cost of its two cuts, which is the potential's less what the bare slabs gain in DFT. Band edges are the unstrained bulk crystals' in HSE06, plus spin–orbit shifts from r²SCAN in VASP where an element is as heavy as Cu (in a magnet, only with Se, Br, Te or I). They are lined up by the atoms' potentials in each slab's middle, and followed to the interface along any field there. Where a metal's carriers enter r²SCAN's own bands, they are read just behind the relaxed atoms. The crystals were relaxed once beforehand in VASP's r²SCAN+rVV10, and PET-MAD ranked their faces.", "check_against_measurements": {"summary": "The valence offsets were compared with published measurements on 103 pairs, whatever face was measured, and the conduction offsets on 40, many of them derived from measured gaps. They were 0.91 and 0.93 eV off (root mean square). Half of the valence offsets were within 0.38 eV, but 19 missed by over 1 eV, and the worst by 3.9 eV. Sorted afterwards, those with a face that is said to be made neutral by a partly filled plane, or with a warning of a field, did no better than predicting no change, and those with a gap of over 6 eV were about 1.2 eV off. The work and the dipole are unchecked. About a fifth of the library was added after this comparison: most of its magnets, ordered alloys and semimetals, every crystal of over 24 atoms, and those with Pr, Nd or a noble gas.", "properties": {"valence offset": {"bar": "missed, with a mean error in a change of 0.92 eV, against a bar of 0.35 and 1.76 for predicting no change", "least_change_taken_as_resolved": "0.95 eV"}, "conduction offset": {"bar": "missed, with a mean error in a change of 0.70 eV, against a bar of 0.35 and 1.42 for predicting no change", "least_change_taken_as_resolved": "0.95 eV"}}}, "no_result": "The electrons did not reach self-consistency.", "run_times": ["r²SCAN+rVV10 potentials and edges of a bulk crystal in our DFT code, 2 runs (12 atoms): 5 to 17 s each on 16 vCPUs (AMD EPYC).", "HSE06 band edges of a bulk crystal in our DFT code, 2 runs (12 atoms): 10 to 36 s each on 16 vCPUs (AMD EPYC).", "structure search with the learned potential PET-MAD and D3 (276 atoms): 717 s on 16 vCPUs (AMD EPYC)."]}